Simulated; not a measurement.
{"capacitor": "A film of polar (Pca2₁) Hf₀.₅Zr₀.₅O₂ (001), 8 cation planes thick, at the polar bulk's lattice, between Ti-ended TiN(111) electrodes, polarised upwards, with one O vacancy between cation planes 7 and 8, on a site that is threefold in the bulk", "model": "It's a periodic stack at 0 K, which starts as one domain with abrupt, coherent interfaces, though the search may move their outermost anions. One slab of the electrode joins the film's top to the next image's bottom, which shorts the capacitor. The cell's area is 79.2 Å², each plane has 6 of the film's cations, and the electrodes are strained onto it. The alloy is one ordered arrangement, with the same composition in every layer, so its gap can differ from a random alloy's. Unless a change is named, the film starts stoichiometric, with each face ending in half of a plane of O, one for each outermost cation. Polarisation is counted from the cubic fluorite's, with every O kept between its two planes of cations.", "method": "Plane-wave PAW DFT in VASP 6.6.1 at 520 eV, with 2 irreducible k-points, Gaussian smearing of 0.15 eV and no spin. For each face the learned potential PET-MAD proposed structures, from a basin-hopping search of the registry and the outermost atoms' places, at one orientation of the electrode. Where it found several low ones, they were ranked by three DFT steps each, in a film of 6 cation planes whose middle was held as in the bulk. The whole stack's atoms and its third cell vector were then relaxed in r²SCAN+rVV10, with PET-MAD proposing the steps. Every other method is a single point on that structure. In that relaxed stack PET-MAD tried 6 anions to take. After three DFT steps its best starts had 0.00 eV, 0.48 eV and 0.01 eV (from the unrelaxed site) over the one that was relaxed in r²SCAN+rVV10, as a neutral cell. The defect repeats every 79 Å² (1.3×10¹⁴ cm⁻²), with its nearest image 5.2 Å away. A defect can trade electrons with the electrodes, and a charged one is then a sheet of charge, which can cost more than a dilute one would. The O goes to O₂ at 0 K, with no zero-point energy or correction of the molecule's binding. Where atoms took each other's sites, the defect is given where it ended. The emptied site is carried with the cation planes beside it. The bands' shifts are those of the electrostatic potential at the cations. A barrier is the distance from the Fermi level to the film's band edge, extrapolated to its outermost cations along the straight line of the electrostatic potential at its middle's atoms, whose slope is the field. In a polar (001) fluorite that line is fitted with a tail from each face, which falls to 31% a plane, so its field is the one that the middle would have without the faces' distortions. r²SCAN+rVV10's edges are those of a crystal that repeats the film's middle, on a Γ-centred mesh and without spin–orbit coupling. A layer's offset is null where it lacks a fifth or more of the bulk's anions.", "known_errors": "These energies have no measured values to be checked against. Faces of nearly the same energy can have very different barriers, and the search can miss a lower one. Between HfO₂, Hf₀.₅Zr₀.₅O₂ and ZrO₂ on one electrode, beyond the usual shift between those films, 30% of the barriers differed by over 0.25 eV (14% of their mean), and the worst by 2.5 eV, which can reverse the change on switching. So such a difference may come from the face that was found, and not from the film or electrode.", "numerical_checks": "The relaxation took 8 DFT points, and left a largest force of 0.027 eV/Å. A single point with spin ended with moments of up to 0.28 µB, on Ti, and an energy 0.207 eV a cell lower.", "the_film's_bulk": {"lattice": "stress-free", "atoms_in_its_cell": 12, "that_cell's_r²SCAN+rVV10_edges_A": [5.245, 5.035, 5.057], "angles_deg": [90.0, 90.0, 90.0], "gaps_eV": {"r²SCAN+rVV10": 4.59, "PBEsol": 4.03, "LDA": 3.97, "RPBE": 4.14, "TASK": 5.33, "HSE06": 5.75}, "the_polar_phase's_r²SCAN+rVV10_polarisation_across_the_film_uC_per_cm2": 54.7, "its_PBEsol_optical_permittivity": 5.22}, "the_electrodes": {"crystal": "rock-salt TiN", "face": "Ti-ended TiN(111)", "r²SCAN+rVV10_bulk_a_b_c_A": [4.222, 4.222, 4.222], "principal_strains_to_fit_the_film_percent": [1.4, 1.2], "atomic_planes": 7, "atoms_in_its_first_plane": {"Ti": 10}}, "energy_to_make_it_eV": {"r²SCAN+rVV10": 5.88, "PBEsol": 5.54, "LDA": 6.09, "RPBE": 4.83, "the_methods_agree_in_sign": "yes", "PBEsol_on_a_finer_k-mesh": 5.54, "r²SCAN+rVV10_with_spin": 5.78}, "without_the_defect": {"outcome": "It stays polar, with 90% of the bulk's polarisation across its middle, though at a face it became distorted.", "r²SCAN+rVV10_barriers_at_the_bottom_and_top_eV": {"for_electrons": [0.93, 0.39], "for_holes": [3.65, 4.19]}, "r²SCAN+rVV10_upward_field_MV_per_cm": -3.1}, "r²SCAN+rVV10_surroundings": {"the_emptied_site": {"height_above_the_bottom_cation_plane_A": 16.47, "its_nearest_atoms_before_A": "Zr 2.10; Hf 2.17; Zr 2.19; Hf 2.20; O 2.49; O 2.53; O 2.65; O 2.81", "and_after_A": "Zr 1.89; Hf 2.01; Zr 2.14; Hf 2.24; O 2.44; O 2.47; O 2.61; O 2.75"}, "electrons_that_the_electrode's_own_atoms_gain_at_the_bottom_and_top_by_Bader": [-0.03, -0.14], "cation_planes_from_the_bottom": {"height_A": [0.0, 2.49, 5.03, 7.56, 10.09, 12.62, 15.14, 17.4], "cations'_offset_above_their_layer's_anions_A": [null, 0.26, 0.27, 0.27, 0.27, 0.27, 0.21, null], "that_offset_in_the_bulk_A": [0.29, 0.29, 0.29, 0.29, 0.29, 0.29, 0.29, 0.29], "states_at_the_Fermi_level_per_eV_and_cation": [0.23, 0.013, 0.0018, 0.00043, 0.0021, 0.02, 0.23, 0.43], "cations'_mean_Bader_charge_e": [2.19, 2.67, 2.67, 2.67, 2.67, 2.64, 2.44, 1.79], "that_offset_without_the_defect_A": [null, 0.25, 0.26, 0.26, 0.26, 0.26, 0.18, null], "the_defect's_shift_of_the_bands_against_the_Fermi_level_eV": [0.0, 0.03, 0.05, 0.07, 0.08, 0.08, 0.23, 0.17]}}, "r²SCAN+rVV10_structure": {"formula": "O95Hf24Zr24Ti40N30", "cell_A": [[5.245, 0.0, 0.0], [0.005, 15.105, 0.0], [0.77, -7.629, 29.917]], "only_these_atoms_are_printed": "those within 4.5 Å of the defect", "the_emptied_site_x_y_z_A": [3.72, 1.23, 16.47], "atoms_x_y_z_A": "Hf 0.23 2.52 12.56; Zr 2.83 14.91 12.71; O 1.96 1.57 13.17; O 4.58 0.87 13.39; O 3.97 3.49 13.79; O 1.31 3.88 13.86; O 1.22 13.95 13.86; O 3.97 13.44 13.91; Zr 2.55 2.33 15.06; Hf 5.15 4.77 15.09; Zr 2.44 12.72 15.15; Hf 4.88 14.92 15.17; O 0.88 1.26 15.93; O 3.83 3.65 16.20; O 1.05 13.76 16.38; O 1.19 3.61 16.41; O 3.76 13.73 16.58; Zr 2.35 0.15 17.18; Hf 5.10 12.31 17.41; Hf 5.01 2.45 17.42; Zr 2.50 4.92 17.44; O 3.32 2.80 18.70; O 0.77 1.19 18.72; O 0.62 13.41 18.94; O 3.26 14.93 18.98; Ti 1.62 2.85 20.01; Ti 4.13 1.33 20.10"}, "run_times": ["r²SCAN+rVV10 relaxation of the film's bulk crystal in VASP (12 atoms): 974 s on 32 vCPUs (AMD EPYC).", "r²SCAN+rVV10, PBEsol, LDA, RPBE, TASK band edges of the film's bulk crystal in VASP (12 atoms): 110 s on 32 vCPUs (AMD EPYC).", "HSE06 band edges of the film's bulk crystal in VASP (12 atoms): 2,856 s on 32 vCPUs (AMD EPYC).", "r²SCAN+rVV10 Berry phases and PBEsol optical permittivity of the film's bulk crystal in VASP (12 atoms): 1,084 s on 32 vCPUs (AMD EPYC).", "r²SCAN+rVV10 relaxation of an electrode's bulk crystal in VASP (8 atoms): 752 s on 16 vCPUs (AMD EPYC).", "r²SCAN+rVV10 relaxation and single points of a molecule in VASP (2 atoms): 313 s on 16 vCPUs (AMD EPYC).", "search for an interface's structure with the learned potential PET-MAD, 2 runs (142 atoms): 795 to 835 s each on 32 vCPUs (AMD EPYC).", "first relaxation of a capacitor with the learned potential PET-MAD, 8 runs (178 to 214 atoms): 18 to 47 s each on 8 vCPUs (AMD EPYC, Intel Xeon).", "r²SCAN+rVV10 relaxation of a capacitor in VASP, with steps from PET-MAD, 13 runs (178 to 214 atoms): 3,230 to 9,263 s each on 32 vCPUs (AMD EPYC, Intel Xeon).", "search for a defect's site with the learned potential PET-MAD (214 atoms): 80 s on 32 vCPUs (AMD EPYC).", "r²SCAN+rVV10 single point of a capacitor in VASP, with Bader charges by critic2, 2 runs (213 to 214 atoms): 2,504 to 4,605 s each on 32 vCPUs (AMD EPYC).", "PBEsol, LDA, RPBE single points of a capacitor in VASP, 2 runs (213 to 214 atoms): 2,857 to 3,612 s each on 32 vCPUs (AMD EPYC, Intel Xeon).", "PBEsol single point of a capacitor in VASP, 2 runs (213 to 214 atoms): 3,043 to 3,536 s each on 32 vCPUs (AMD EPYC).", "r²SCAN+rVV10 single point of a capacitor with spin in VASP, 2 runs (213 to 214 atoms): 3,985 to 5,934 s each on 32 vCPUs (AMD EPYC).", "TASK single point of a capacitor in VASP (214 atoms): 1,863 s on 32 vCPUs (AMD EPYC).", "r²SCAN+rVV10 band edges and Berry phase of a crystal that repeats the film's middle in VASP (12 atoms): 80 s on 32 vCPUs (AMD EPYC)."]}